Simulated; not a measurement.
{"series": "Pairs of an interstitial O with a defect on a site of In in bixbyite In2O3, at the charge +1", "what_changes": "the partner", "about": "These values are gathered from the members' own records, and the series may have further members that aren't given here. A pair of members is compared in the methods that have both. The methods disagree on it if two put it in opposite orders, each by more than any stated margin, and it's otherwise too close to tell if one is within that margin. Signs are counted likewise. A percentage is null where the mean size is within the margin. Agreement between methods doesn't show that they're right.", "quantities": [{"quantity": "the relaxation volume with the Fermi level tied to the conduction band's edge, in Å³", "methods_and_checks": ["Plane-wave PAW DFT, from supercells' stresses, with each method on its own lattice. Against measurements, and as a share of their mean size, HSE06 missed the volumes of 12 dopants in Si, Ge, GaAs and diamond by 20% on average, the pressure shifts of 16 levels in Si, Ge, GaAs and InP by 19%, and the traceless dipoles of 6 defects in Si and diamond by 26%, with every clear sign right. Most of those levels' shifts are largely the band's own. No other host was checked, and so no oxide or nitride."], "members": [{"member": "Ga on a site of In", "HSE06": 7.5, "DD-r²SCAN": 6.8, "r²SCAN": 6.5}, {"member": "Hf on a site of In", "HSE06": 12.6, "DD-r²SCAN": 12.3, "r²SCAN": 11.8}, {"member": "Mo on a site of In", "HSE06": 8.1, "DD-r²SCAN": 7.4, "r²SCAN": 7.5}, {"member": "Si on a site of In", "HSE06": 2.3, "DD-r²SCAN": 1.8, "r²SCAN": 1.5}, {"member": "Sn on a site of In", "HSE06": 12.5, "DD-r²SCAN": 11.9, "r²SCAN": 12.1}, {"member": "Ti on a site of In", "HSE06": 5.4, "DD-r²SCAN": 5.3, "r²SCAN": 5.1}, {"member": "W on a site of In", "HSE06": 7.5, "DD-r²SCAN": 7.1, "r²SCAN": 7.0}, {"member": "Zr on a site of In", "HSE06": 13.1, "DD-r²SCAN": 12.9, "r²SCAN": 12.7}], "agreement": {"margin": 0.7, "all methods": {"on_each_member's_sign": {"agree": 8, "disagree": 0}, "on_each_pair's_order": {"agree": 22, "disagree": 0, "too_close_to_tell": 6}}, "DD-r²SCAN against HSE06": {"on_each_member's_sign": {"agree": 8, "disagree": 0}, "on_each_pair's_order": {"agree": 22, "disagree": 0, "too_close_to_tell": 6}, "mean_difference": -0.437, "mean_absolute_difference_as_percent_of_the_mean_size": 5.1, "mean_absolute_difference_in_changes_between_members_as_percent_of_their_mean_size": 6.1}, "r²SCAN against HSE06": {"on_each_member's_sign": {"agree": 8, "disagree": 0}, "on_each_pair's_order": {"agree": 22, "disagree": 0, "too_close_to_tell": 6}, "mean_difference": -0.6, "mean_absolute_difference_as_percent_of_the_mean_size": 7.0, "mean_absolute_difference_in_changes_between_members_as_percent_of_their_mean_size": 6.4}}}]}